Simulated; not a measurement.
{"material": "C2/c Nb₂O₅(100) on R-3m Ba₃As₂O₈(0001)", "family": "junctions of semiconductors and insulators", "design": {"substrate": "Ba3As2O8", "film": "Nb2O5", "fit": 1}, "method": "One abrupt interface between two stoichiometric slabs in vacuum, at 0 K, with the film strained to the substrate. Indices are on the axes of each space group's standard setting. Each crystal was relaxed beforehand in r²SCAN+rVV10 in VASP. The learned potential PET-MAD ranked its faces and endings, and with D3 chose the arrangement, and but for magnetic metals and some other magnets set the film's thinning and inner displacements and each slab's far face, which DFT holds as they are. r²SCAN+rVV10 in our DFT code (PAW, 480 eV, dipole correction) relaxed up to 6 Å on each side of the interface, and the same atoms of each slab alone, for up to three pairs of endings. The values are those of the pair with the highest work of separation less the cost of its two cuts, which is the potential's less what the bare slabs gain in DFT. Band edges are those of the unstrained bulk crystals in HSE06, plus any spin–orbit shift from r²SCAN in VASP, lined up by the atoms' potentials in each slab's middle, and followed to the interface along any field there.", "check_against_measurements": {"summary": "The valence offsets were compared with published measurements on 103 pairs, whatever face was measured, and the conduction offsets on 40, many of them derived from measured gaps. They were 0.91 and 0.93 eV off (root mean square). Half of the valence offsets were within 0.38 eV, but 19 missed by over 1 eV, and the worst by 3.9 eV. Sorted afterwards, those with a face that is said to be made neutral by a partly filled plane, or with a warning of a field, did no better than predicting no change, and those with a gap of over 6 eV were about 1.2 eV off. The work and the dipole are unchecked. About a fifth of the library was added after this comparison: most of its magnets, ordered alloys and semimetals, every crystal of over 24 atoms, and those with Pr, Nd or a noble gas.", "properties": {"valence offset": {"bar": "missed, with a mean error in a change of 0.92 eV, against a bar of 0.35 and 1.76 for predicting no change", "least_change_taken_as_resolved": "0.95 eV"}, "conduction offset": {"bar": "missed, with a mean error in a change of 0.70 eV, against a bar of 0.35 and 1.42 for predicting no change", "least_change_taken_as_resolved": "0.95 eV"}}}, "known_limit": "Our DFT code often warns that a k-mesh, which is shifted off Γ, lacks the crystal's symmetry. For 107 bulk crystals with that warning, the HSE06 gaps were within 0.1 eV of VASP's. Its effect on the slabs is untested.", "warnings": ["Nothing tests how far the two crystals would react in time, or whether this interface could be grown. Other faces, endings or oxygen contents can give very different values."], "caution": "Some of these results are doubtful; see the notes after them.", "substrate": {"formula": "Ba3As2O8", "space_group": "R-3m", "lattice_lengths_A": [5.752, 5.752, 21.204], "face": "(0001)", "cells_in_the_ending": 1, "outer_planes_before_relaxing": "Ba, O₃ at 0.6 Å, As at 1.1 Å, BaO₂ at 2.7 Å", "on_the_relaxed_bare_face": "each element's outermost atom lies at a depth of 0.0 Å for Ba, 0.4 Å for O and 1.0 Å for As", "hse06_gap_eV": 6.27, "r2scan_rvv10_gap_without_spin_orbit_coupling_eV": 5.1, "spin_orbit_coupling_included": true, "bare_ionisation_energy_eV": 5.75, "bare_electron_affinity_eV": -0.52}, "film": {"formula": "Nb2O5", "space_group": "C2/c", "lattice_lengths_A": [12.77, 4.868, 5.545], "face": "(100)", "cells_in_the_ending": 1, "outer_planes_before_relaxing": "O₂, Nb₂ at 0.8 Å, O₂ at 1.2 Å, O₂ at 2.5 Å", "on_the_relaxed_bare_face": "each element's outermost atom lies at a depth of 0.0 Å for O and 0.7 Å for Nb", "note": "The lattice lengths are the unstrained crystal's, and the bare levels the strained film's.", "hse06_gap_eV": 4.11, "r2scan_rvv10_gap_without_spin_orbit_coupling_eV": 3.09, "spin_orbit_coupling_included": true, "bare_ionisation_energy_eV": 8.57, "bare_electron_affinity_eV": 4.46}, "fit": "2 cells of Nb₂O₅(100) on 2 of Ba₃As₂O₈(0001), with [001] along [1-210], in 57.3 Å² and 162 atoms; the film is strained by +3.7% and +2.3% in the plane and −2.1% along its normal", "values": {"valence_offset_eV": -0.7, "conduction_offset_eV": -2.86, "work_of_separation_J_per_m2": 0.63, "shortest_distance_across_A": 2.11, "interface_dipole_eV": 2.11, "alignment": "staggered (type II), with the lower conduction edge in Nb₂O₅ and the higher valence edge in Ba₃As₂O₈"}, "standard_errors": {}, "definitions": {"valence_offset_eV": "The film's valence edge less the substrate's.", "conduction_offset_eV": "The film's conduction edge less the substrate's.", "work_of_separation_J_per_m2": "The energy to part the interface into two relaxed slabs, with the film still strained.", "shortest_distance_across_A": "The shortest distance between an atom of the substrate and one of the film.", "interface_dipole_eV": "How far joining raises the film's levels against the substrate's, from where a common vacuum level puts them."}, "search": ["the learned potential PET-MAD, with D3's dispersion, relaxed 32 placings, and has a work of separation of 0.63 J/m² for this one", "Ba₃As₂O₈ ends, before relaxing and in one cell of its face, in Ba, O₃ at 0.6 Å, As at 1.1 Å, BaO₂ at 2.7 Å", "Nb₂O₅ ends, before relaxing and in one cell of its face, in O₂, Nb₂ at 0.8 Å, O₂ at 1.2 Å, O₂ at 2.5 Å"], "other_endings": [], "bonding": "shortest distance across 2.11 Å (Nb–O, the film's atom first); contacts within 1.17 times their covalent radii and 0.7 Å of both atoms' shortest: Nb–O 1.7 per nm² at 2.11 Å, O–Ba 8.7 per nm² at 2.65–3.17 Å, Nb–Ba 1.7 per nm² at 3.32 Å", "structure": {"cell_A": [[5.752, 0.0, 0.0], [0.0, 9.963, 0.0], [0.0, 0.0, 51.84]], "symbols": "Ba O O O As O Ba O As O O O Ba Ba O O O As O Ba O As O O O Ba Ba O O O As O Ba O As O O O Ba Ba O O O As O Ba O As O O O Ba Ba O O O As O Ba O As O O O Ba Ba O O O As O Ba O As O O O Ba O O Nb Nb O O O O O O Nb Nb O O O O Nb Nb O O O O O O Nb Nb O O O O Nb Nb O O O O O O Nb Nb O O O O Nb Nb O O O O O O Nb Nb O O O O Nb Nb O O O O O O Nb Nb O O O O Nb Nb O O O O O O Nb Nb O O", "substrate_atoms": 78, "positions_from_the_learned_potential_A": [[0.0, 9.96, 6.59], [4.26, 2.44, 7.02], [1.51, 2.47, 7.02], [2.86, 0.08, 7.01], [2.88, 1.66, 7.61], [0.0, 9.96, 9.04], [0.0, 3.33, 9.1], [2.88, 1.65, 9.31], [0.0, 9.96, 10.74], [1.49, 4.18, 11.29], [4.26, 4.18, 11.29], [5.75, 1.6, 11.29], [2.88, 1.66, 11.86], [5.75, 3.32, 13.51], [1.39, 0.8, 14.08], [4.36, 0.8, 14.08], [2.88, 3.38, 14.08], [5.75, 0.0, 14.65], [0.0, 3.32, 16.09], [2.88, 1.66, 16.22], [2.88, 4.98, 16.35], [5.75, 3.32, 17.78], [4.36, 2.52, 18.36], [1.39, 2.52, 18.36], [5.75, 4.92, 18.36], [5.75, 0.0, 18.93], [2.88, 1.66, 20.57], [1.39, 4.08, 21.09], [4.37, 4.08, 21.08], [0.0, 1.7, 21.18], [0.0, 3.32, 21.71], [2.88, 2.18, 23.51], [0.0, 9.88, 23.35], [5.75, 3.4, 23.38], [2.89, 1.6, 25.1], [1.5, 0.71, 25.4], [4.3, 0.76, 25.4], [2.87, 2.92, 26.26], [0.0, 3.24, 26.01], [2.88, 4.98, 6.59], [1.38, 7.43, 7.02], [4.39, 7.45, 7.02], [5.74, 5.06, 7.01], [0.0, 6.64, 7.61], [2.88, 4.98, 9.04], [2.88, 8.31, 9.1], [5.75, 6.63, 9.31], [2.88, 4.98, 10.74], [4.36, 9.16, 11.29], [1.39, 9.16, 11.29], [2.88, 6.58, 11.29], [5.75, 6.64, 11.86], [2.88, 8.3, 13.51], [4.26, 5.78, 14.08], [1.49, 5.78, 14.08], [5.75, 8.36, 14.08], [2.88, 4.98, 14.65], [2.88, 8.3, 16.09], [5.75, 6.64, 16.22], [5.75, 9.96, 16.35], [2.88, 8.3, 17.78], [1.49, 7.5, 18.36], [4.26, 7.5, 18.36], [2.88, 9.91, 18.36], [2.88, 4.98, 18.93], [5.75, 6.64, 20.57], [4.25, 9.12, 21.06], [1.49, 9.12, 21.05], [2.86, 6.71, 21.15], [2.87, 8.32, 21.64], [5.68, 6.6, 23.04], [2.9, 4.88, 23.31], [2.86, 8.49, 23.31], [5.74, 6.54, 24.74], [4.38, 5.72, 25.34], [1.39, 5.77, 25.27], [5.73, 8.12, 25.32], [2.85, 8.18, 25.79], [1.17, 9.08, 45.24], [4.04, 4.26, 45.25], [5.25, 8.03, 44.54], [2.37, 5.32, 44.54], [3.96, 6.69, 44.57], [1.08, 6.65, 44.58], [2.46, 4.8, 42.73], [5.34, 8.55, 42.73], [4.38, 6.41, 41.4], [1.5, 6.94, 41.39], [2.94, 5.44, 40.99], [0.06, 7.92, 40.99], [0.93, 4.52, 40.23], [3.81, 8.84, 40.23], [2.7, 6.35, 39.15], [5.57, 7.01, 39.15], [0.69, 5.43, 38.39], [3.58, 7.92, 38.38], [5.0, 4.47, 37.99], [2.13, 8.89, 38.0], [4.12, 7.25, 36.67], [1.23, 6.11, 36.67], [0.34, 8.89, 35.36], [3.21, 4.46, 35.35], [4.65, 7.93, 34.96], [1.77, 5.45, 34.96], [2.65, 7.01, 34.2], [5.53, 6.35, 34.2], [4.43, 8.86, 33.12], [1.55, 4.53, 33.09], [2.39, 7.92, 32.44], [5.27, 5.44, 32.41], [0.96, 6.98, 31.94], [3.84, 6.41, 31.94], [0.07, 4.7, 30.71], [2.98, 8.75, 30.78], [1.62, 6.65, 29.08], [4.45, 6.74, 29.04], [0.17, 5.41, 29.0], [3.05, 8.01, 29.1], [4.32, 4.32, 28.2], [1.46, 8.99, 28.2], [1.17, 4.1, 45.24], [4.04, 9.24, 45.25], [5.25, 3.05, 44.54], [2.37, 0.34, 44.54], [3.96, 1.71, 44.57], [1.08, 1.67, 44.58], [2.46, 9.78, 42.73], [5.34, 3.57, 42.73], [4.38, 1.43, 41.4], [1.5, 1.96, 41.39], [2.94, 0.46, 40.99], [0.06, 2.94, 40.99], [0.93, 9.5, 40.23], [3.81, 3.86, 40.23], [2.7, 1.36, 39.15], [5.57, 2.03, 39.15], [0.69, 0.45, 38.39], [3.58, 2.93, 38.38], [5.0, 9.45, 37.99], [2.13, 3.91, 38.0], [4.12, 2.27, 36.67], [1.23, 1.13, 36.67], [0.34, 3.91, 35.36], [3.21, 9.44, 35.35], [4.65, 2.94, 34.96], [1.77, 0.46, 34.96], [2.65, 2.03, 34.2], [5.53, 1.37, 34.2], [4.38, 3.87, 33.08], [1.5, 9.49, 33.11], [2.42, 2.96, 32.2], [5.29, 0.49, 32.34], [0.96, 1.94, 31.96], [3.85, 1.46, 31.95], [0.0, 9.89, 30.52], [2.76, 3.38, 30.4], [1.2, 1.7, 28.42], [4.19, 1.66, 28.53], [0.11, 0.25, 28.68], [3.0, 3.02, 28.42], [4.21, 9.12, 28.09], [1.28, 4.28, 28.06]], "relaxed_positions_A": [[0.0, 9.96, 6.59], [4.26, 2.44, 7.02], [1.51, 2.47, 7.02], [2.86, 0.08, 7.01], [2.88, 1.66, 7.61], [0.0, 9.96, 9.04], [0.0, 3.33, 9.1], [2.88, 1.65, 9.31], [0.0, 9.96, 10.74], [1.49, 4.18, 11.29], [4.26, 4.18, 11.29], [5.75, 1.6, 11.29], [2.88, 1.66, 11.86], [5.75, 3.32, 13.51], [1.39, 0.8, 14.08], [4.36, 0.8, 14.08], [2.88, 3.38, 14.08], [5.75, 0.0, 14.65], [0.0, 3.32, 16.09], [2.88, 1.66, 16.22], [2.88, 4.98, 16.35], [5.75, 3.32, 17.78], [4.36, 2.52, 18.36], [1.39, 2.52, 18.36], [5.75, 4.92, 18.36], [5.75, 0.0, 18.93], [2.88, 1.66, 20.57], [1.39, 4.08, 21.11], [4.37, 4.08, 21.1], [0.01, 1.7, 21.21], [0.0, 3.32, 21.72], [2.86, 2.18, 23.57], [0.01, 9.85, 23.35], [5.74, 3.42, 23.4], [2.89, 1.57, 25.14], [1.5, 0.69, 25.45], [4.31, 0.74, 25.44], [2.88, 2.88, 26.32], [0.01, 3.24, 25.99], [2.88, 4.98, 6.59], [1.38, 7.43, 7.02], [4.39, 7.45, 7.02], [5.74, 5.06, 7.01], [0.0, 6.64, 7.61], [2.88, 4.98, 9.04], [2.88, 8.31, 9.1], [5.75, 6.63, 9.31], [2.88, 4.98, 10.74], [4.36, 9.16, 11.29], [1.39, 9.16, 11.29], [2.88, 6.58, 11.29], [5.75, 6.64, 11.86], [2.88, 8.3, 13.51], [4.26, 5.78, 14.08], [1.49, 5.78, 14.08], [5.75, 8.36, 14.08], [2.88, 4.98, 14.65], [2.88, 8.3, 16.09], [5.75, 6.64, 16.22], [5.75, 9.96, 16.35], [2.88, 8.3, 17.78], [1.49, 7.5, 18.36], [4.26, 7.5, 18.36], [2.88, 9.91, 18.36], [2.88, 4.98, 18.93], [5.75, 6.64, 20.57], [4.26, 9.12, 21.09], [1.49, 9.12, 21.08], [2.87, 6.71, 21.18], [2.87, 8.33, 21.66], [5.68, 6.62, 23.07], [2.9, 4.89, 23.29], [2.86, 8.49, 23.33], [5.73, 6.53, 24.76], [4.38, 5.71, 25.36], [1.38, 5.75, 25.3], [5.73, 8.1, 25.36], [2.85, 8.15, 25.8], [1.16, 9.08, 45.26], [4.03, 4.26, 45.27], [5.24, 8.03, 44.55], [2.36, 5.32, 44.55], [3.95, 6.69, 44.59], [1.07, 6.65, 44.59], [2.45, 4.8, 42.74], [5.33, 8.55, 42.75], [4.37, 6.41, 41.41], [1.49, 6.94, 41.4], [2.93, 5.44, 41.0], [0.05, 7.92, 41.0], [0.92, 4.52, 40.25], [3.8, 8.84, 40.25], [2.69, 6.35, 39.16], [5.56, 7.01, 39.16], [0.68, 5.43, 38.4], [3.57, 7.92, 38.39], [4.99, 4.47, 38.0], [2.12, 8.9, 38.01], [4.11, 7.25, 36.69], [1.22, 6.11, 36.69], [0.33, 8.89, 35.37], [3.2, 4.46, 35.36], [4.64, 7.93, 34.97], [1.76, 5.45, 34.98], [2.64, 7.01, 34.21], [5.52, 6.35, 34.21], [4.42, 8.86, 33.14], [1.53, 4.53, 33.11], [2.39, 7.93, 32.45], [5.28, 5.43, 32.41], [0.96, 6.98, 31.95], [3.85, 6.42, 31.97], [0.07, 4.71, 30.72], [2.98, 8.74, 30.79], [1.62, 6.64, 29.09], [4.45, 6.73, 29.07], [0.18, 5.41, 29.0], [3.06, 8.0, 29.11], [4.32, 4.31, 28.21], [1.45, 8.98, 28.22], [1.16, 4.1, 45.26], [4.03, 9.24, 45.27], [5.24, 3.05, 44.55], [2.36, 0.34, 44.55], [3.95, 1.71, 44.59], [1.07, 1.67, 44.59], [2.45, 9.78, 42.74], [5.33, 3.57, 42.75], [4.37, 1.43, 41.41], [1.49, 1.96, 41.4], [2.93, 0.46, 41.0], [0.05, 2.94, 41.0], [0.92, 9.5, 40.25], [3.8, 3.86, 40.25], [2.69, 1.36, 39.16], [5.56, 2.03, 39.16], [0.68, 0.45, 38.4], [3.57, 2.93, 38.39], [4.99, 9.45, 38.0], [2.12, 3.91, 38.01], [4.11, 2.27, 36.69], [1.22, 1.13, 36.69], [0.33, 3.91, 35.37], [3.2, 9.44, 35.36], [4.64, 2.94, 34.97], [1.76, 0.46, 34.98], [2.64, 2.03, 34.21], [5.52, 1.37, 34.21], [4.37, 3.87, 33.1], [1.49, 9.49, 33.13], [2.42, 2.97, 32.21], [5.29, 0.48, 32.33], [0.95, 1.94, 31.97], [3.84, 1.46, 31.96], [0.0, 9.86, 30.54], [2.76, 3.4, 30.44], [1.22, 1.69, 28.47], [4.21, 1.66, 28.57], [0.12, 0.24, 28.69], [3.01, 3.01, 28.42], [4.21, 9.1, 28.11], [1.28, 4.26, 28.08]], "largest_force_eV_per_A": 0.071}, "notes_on_the_results": {"warnings": ["The joined cell has rearranged, moving an atom of O in Nb₂O₅ by 1.2 Å, and another search could end elsewhere."]}, "run_times": ["structure search with the learned potential PET-MAD and D3 (162 atoms): 555 s on 16 vCPUs (Intel Xeon).", "r²SCAN+rVV10 potentials and edges of a bulk crystal in our DFT code, 2 runs (13 to 14 atoms): 8 s each on 16 vCPUs (AMD EPYC, Intel Xeon).", "HSE06 band edges of a bulk crystal in our DFT code, 2 runs (13 to 14 atoms): 15 to 19 s each on 16 vCPUs (AMD EPYC, Intel Xeon).", "r²SCAN+rVV10 relaxation of a slab in our DFT code, 3 runs (78 to 162 atoms): 90 to 1,220 s each on 16 vCPUs (AMD EPYC, Intel Xeon).", "r²SCAN+rVV10 single point of a slab in our DFT code, 3 runs (78 to 162 atoms): 47 to 214 s each on 16 vCPUs (AMD EPYC, Intel Xeon)."]}